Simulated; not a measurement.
{"material": "P3₁21 BiPO₄(10-10) on I-42d CuGaS₂(101)", "family": "junctions of semiconductors and insulators", "design": {"substrate": "CuGaS2", "film": "BiPO4", "fit": 1}, "method": "One abrupt interface between two stoichiometric slabs in vacuum, at 0 K, with the film strained to the substrate. Indices are on the axes of each space group's standard setting. Each crystal was relaxed beforehand in r²SCAN+rVV10 in VASP. The learned potential PET-MAD ranked its faces and endings, and with D3 chose the arrangement, and but for magnetic metals and some other magnets set the film's thinning and inner displacements and each slab's far face, which DFT holds as they are. r²SCAN+rVV10 in our DFT code (PAW, 480 eV, dipole correction) relaxed up to 6 Å on each side of the interface, and the same atoms of each slab alone, for up to three pairs of endings. The values are those of the pair with the highest work of separation less the cost of its two cuts, which is the potential's less what the bare slabs gain in DFT. Band edges are those of the unstrained bulk crystals in HSE06, plus any spin–orbit shift, lined up by the atoms' potentials in each slab's middle, and followed to the interface along any field there. The spin–orbit shifts of BiPO₄ are HSE06's own, on that build. They're how far the whole zone's edges move, against the mean potential, when the coupling is turned on. The spin–orbit shifts of CuGaS₂ are from r²SCAN in VASP.", "check_against_measurements": {"summary": "The valence offsets were compared with published measurements on 103 pairs, whatever face was measured, and the conduction offsets on 40, many of them derived from measured gaps. They were 0.91 and 0.93 eV off (root mean square). Half of the valence offsets were within 0.38 eV, but 19 missed by over 1 eV, and the worst by 3.9 eV. Sorted afterwards, those with a face that is said to be made neutral by a partly filled plane, or with a warning of a field, did no better than predicting no change, and those with a gap of over 6 eV were about 1.2 eV off. The work and the dipole are unchecked. About a fifth of the library was added after this comparison: most of its magnets, ordered alloys and semimetals, every crystal of over 24 atoms, and those with Pr, Nd or a noble gas.", "properties": {"valence offset": {"bar": "missed, with a mean error in a change of 0.92 eV, against a bar of 0.35 and 1.76 for predicting no change", "least_change_taken_as_resolved": "0.95 eV"}, "conduction offset": {"bar": "missed, with a mean error in a change of 0.70 eV, against a bar of 0.35 and 1.42 for predicting no change", "least_change_taken_as_resolved": "0.95 eV"}}}, "known_limit": "Our DFT code often warns that a k-mesh, which is shifted off Γ, lacks the crystal's symmetry. For 107 bulk crystals with that warning, the HSE06 gaps were within 0.1 eV of VASP's. Its effect on the slabs is untested.", "warnings": ["Nothing tests how far the two crystals would react in time, or whether this interface could be grown. Other faces, endings or oxygen contents can give very different values."], "caution": "Some of these results are doubtful; see the notes after them.", "substrate": {"formula": "CuGaS2", "space_group": "I-42d", "lattice_lengths_A": [5.306, 5.306, 10.462], "face": "(101)", "cells_in_the_ending": 1, "outer_planes_before_relaxing": "S, Ga at 0.6 Å, S at 1.2 Å, Ga at 1.8 Å", "on_the_relaxed_bare_face": "each element's outermost atom lies at a depth of 0.0 Å for S, 1.1 Å for Ga and 2.9 Å for Cu", "hse06_gap_eV": 2.18, "r2scan_rvv10_gap_without_spin_orbit_coupling_eV": 1.28, "spin_orbit_coupling_included": true, "bare_ionisation_energy_eV": 6.1, "bare_electron_affinity_eV": 3.92}, "film": {"formula": "BiPO4", "space_group": "P3_121", "lattice_lengths_A": [6.953, 6.953, 6.444], "face": "(10-10)", "cells_in_the_ending": 1, "outer_planes_before_relaxing": "O, BiO at 0.8 Å, PO at 1.3 Å, O at 2.4 Å (the cut goes through a plane of Bi₂PO₂, and leaves it partly filled, with BiPO)", "on_the_relaxed_bare_face": "each element's outermost atom lies at a depth of 0.0 Å for O, 1.0 Å for P and 1.4 Å for Bi", "note": "The lattice lengths are the unstrained crystal's, and the bare levels the strained film's.", "hse06_gap_eV": 4.91, "r2scan_rvv10_gap_without_spin_orbit_coupling_eV": 4.89, "spin_orbit_coupling_included": true, "bare_ionisation_energy_eV": 8.89, "bare_electron_affinity_eV": 3.98}, "fit": "2 cells of BiPO₄(10-10) on 3 of CuGaS₂(101), with [0001] along [11-1], in 93.4 Å² and 228 atoms; the film is strained by +4.3% and −0.1% in the plane and −1.2% along its normal", "values": {"valence_offset_eV": null, "conduction_offset_eV": null, "work_of_separation_J_per_m2": null, "shortest_distance_across_A": 1.85, "interface_dipole_eV": null, "alignment": null}, "standard_errors": {}, "definitions": {"valence_offset_eV": "The film's valence edge less the substrate's.", "conduction_offset_eV": "The film's conduction edge less the substrate's.", "work_of_separation_J_per_m2": "The energy to part the interface into two relaxed slabs, with the film still strained.", "shortest_distance_across_A": "The shortest distance between an atom of the substrate and one of the film.", "interface_dipole_eV": "How far joining raises the film's levels against the substrate's, from where a common vacuum level puts them."}, "search": ["CuGaS₂ ends, before relaxing and in one cell of its face, in S, Ga at 0.6 Å, S at 1.2 Å, Ga at 1.8 Å", "BiPO₄ ends, before relaxing and in one cell of its face, in O, BiO at 0.8 Å, PO at 1.3 Å, O at 2.4 Å (the cut goes through a plane of Bi₂PO₂, and leaves it partly filled, with BiPO)", "BiPO₄ is chiral, and the search may have laid it in either hand"], "other_endings": [], "bonding": "shortest distance across 1.85 Å (O–Ga, the film's atom first); contacts within 1.17 times their covalent radii and 0.7 Å of both atoms' shortest: O–Ga 2.1 per nm² at 1.85–1.87 Å, Bi–S 2.1 per nm² at 2.64–2.72 Å", "structure": {"cell_A": [[-2.653, 5.865, 0.0], [-13.264, -5.865, 0.0], [0.0, 0.0, 56.0]], "symbols": "Cu S Cu S Ga S Ga S Cu S Cu S Ga S Ga S Cu S Cu S Ga S Ga S Cu S Cu S Ga S Ga S Cu S Cu S Ga S Ga S Cu S Cu S Ga S Ga S Cu S Cu S Ga S Ga S Cu S Cu S Ga S Ga S Cu S Cu S Ga S Ga S Cu S Cu S Ga S Ga S Cu S Cu S Ga S Ga S Cu S Cu S Ga S Ga S Cu S Cu S Ga S Ga S Cu S Cu S Ga S Ga S Cu S Cu S Ga S Ga S O O Bi P O O O O Bi P O O O O O P Bi O O Bi P O O O O O Bi P O O O O O P Bi O O Bi P O O O O O Bi P O O O O P Bi O O O O Bi P O O O O Bi P O O O O O P Bi O O Bi P O O O O O Bi P O O O O O P Bi O O Bi P O O O O O Bi P O O O O P Bi O O", "substrate_atoms": 120, "positions_from_the_learned_potential_A": [[-5.38, 0.27, 8.0], [-6.95, 1.56, 7.45], [-5.61, 2.85, 8.65], [-3.88, -0.92, 8.95], [-7.87, 0.96, 9.4], [-9.25, 2.68, 10.11], [-5.31, -1.38, 10.7], [-6.64, 0.38, 11.28], [-5.3, 2.14, 11.86], [-6.63, 3.9, 12.46], [-2.65, -0.2, 13.05], [-9.28, 1.56, 13.64], [-7.96, 3.33, 14.24], [-3.98, 5.1, 14.83], [-5.31, 1.0, 15.42], [-6.63, 2.77, 16.01], [-5.31, 4.53, 16.6], [-9.28, 0.43, 17.19], [-7.96, 2.2, 17.78], [-3.98, 3.96, 18.37], [-5.31, -0.13, 18.97], [-6.63, 1.63, 19.56], [-5.31, 3.4, 20.15], [-3.98, -0.7, 20.74], [-7.96, 1.07, 21.33], [-9.28, 2.83, 21.92], [-5.31, -1.27, 22.52], [-6.63, 0.5, 23.11], [-5.31, 2.27, 23.7], [-6.63, 4.03, 24.29], [-2.6, -0.11, 24.95], [-9.26, 1.73, 25.46], [-7.95, 3.51, 26.08], [-4.09, 5.18, 26.77], [-5.28, 1.17, 27.25], [-6.63, 2.93, 27.85], [-5.41, 4.53, 29.0], [-9.44, 0.51, 29.06], [-8.15, 2.28, 29.41], [-3.46, 4.25, 30.06], [-13.34, -5.6, 8.0], [-1.65, 1.56, 7.45], [-13.57, -3.01, 8.65], [-14.5, -0.92, 8.95], [-2.57, 0.96, 9.4], [-3.94, 2.68, 10.11], [-2.66, 4.49, 10.7], [-1.33, 0.38, 11.28], [-13.26, -3.73, 11.86], [-14.59, -1.97, 12.46], [-13.26, -0.2, 13.05], [-3.98, 1.56, 13.64], [-2.65, 3.33, 14.24], [-11.94, -0.77, 14.83], [-13.26, -4.87, 15.42], [-1.33, 2.77, 16.01], [-13.26, -1.33, 16.6], [-3.98, 0.43, 17.19], [-2.65, 2.2, 17.78], [-11.94, -1.9, 18.37], [-2.65, 5.73, 18.97], [-1.33, 1.63, 19.56], [-13.26, -2.47, 20.15], [-14.59, -0.7, 20.74], [-2.65, 1.07, 21.33], [-3.98, 2.83, 21.92], [-2.65, 4.6, 22.52], [-1.33, 0.5, 23.11], [-13.26, -3.6, 23.7], [-14.59, -1.83, 24.29], [-13.25, -0.09, 24.88], [-3.96, 1.69, 25.46], [-2.7, 3.52, 26.14], [-11.92, -0.64, 26.63], [-13.16, -4.97, 27.15], [-14.36, -3.04, 27.65], [-13.31, -1.13, 28.4], [-4.0, 0.63, 29.08], [-2.86, 2.53, 28.93], [-11.85, -1.71, 30.08], [-10.68, 0.27, 8.0], [-12.26, 1.56, 7.45], [-8.26, -3.01, 8.65], [-9.19, -0.92, 8.95], [-13.18, 0.96, 9.4], [-11.9, -3.18, 10.11], [-10.62, -1.38, 10.7], [-11.95, 0.38, 11.28], [-10.61, 2.14, 11.86], [-9.28, -1.97, 12.46], [-7.96, -0.2, 13.05], [-11.94, -4.3, 13.64], [-10.61, -2.53, 14.24], [-6.63, -0.77, 14.83], [-10.61, 1.0, 15.42], [-9.28, -3.1, 16.01], [-7.96, -1.33, 16.6], [-14.59, 0.43, 17.19], [-10.61, -3.67, 17.78], [-6.63, -1.9, 18.37], [-10.61, -0.13, 18.97], [-11.94, 1.63, 19.56], [-7.96, -2.47, 20.15], [-9.28, -0.7, 20.74], [-13.26, 1.07, 21.33], [-11.94, -3.03, 21.92], [-10.61, -1.27, 22.52], [-11.94, 0.5, 23.11], [-10.61, 2.27, 23.7], [-9.29, -1.83, 24.29], [-7.95, -0.06, 24.89], [-11.91, -4.18, 25.44], [-10.61, -2.41, 26.07], [-6.64, -0.6, 26.67], [-10.58, 1.11, 27.2], [-9.27, -2.98, 27.81], [-8.06, -1.13, 28.41], [-14.61, 0.57, 29.04], [-10.6, -3.59, 29.56], [-6.83, -1.86, 30.19], [-3.32, -0.94, 48.3], [-5.71, 0.14, 48.55], [-5.87, 1.96, 47.42], [-4.59, -0.55, 47.63], [-4.51, 0.59, 46.49], [-5.16, -1.82, 46.99], [-8.49, -1.15, 46.58], [-7.73, 1.33, 46.45], [-6.77, -2.56, 45.75], [-8.22, 0.02, 45.67], [-6.98, -0.48, 44.86], [-9.38, 0.55, 44.85], [-4.95, -2.19, 44.31], [-7.85, -3.1, 43.59], [-5.35, 2.91, 43.43], [-6.84, 3.07, 43.1], [-5.77, 0.04, 42.86], [-9.84, -1.77, 42.76], [-7.4, 1.68, 42.75], [-9.97, 0.55, 42.65], [-8.42, -2.27, 42.42], [-7.59, -1.01, 42.13], [-4.43, -1.78, 41.96], [-8.44, -3.24, 41.23], [-5.36, 0.44, 40.69], [-11.17, -0.06, 40.54], [-3.3, -1.22, 39.79], [-4.92, 1.59, 39.78], [-10.32, -1.9, 39.04], [-6.08, 2.03, 38.88], [-8.27, -3.65, 38.35], [-4.47, -1.64, 37.61], [-8.65, 1.39, 37.44], [-10.16, 1.61, 37.15], [-9.08, -1.43, 36.91], [-6.53, -0.3, 36.82], [-10.72, 0.21, 36.8], [-6.65, 2.02, 36.71], [-5.13, -0.86, 36.45], [-4.24, 0.37, 36.08], [-7.75, -3.26, 36.0], [-5.26, -1.89, 35.31], [-8.78, -1.09, 34.69], [-7.96, 1.33, 34.7], [-9.45, 2.81, 33.92], [-8.27, 0.07, 33.82], [-6.94, -0.49, 33.22], [-9.23, 0.59, 32.78], [-7.64, 3.53, 32.65], [-5.39, 2.26, 32.53], [-6.51, 2.92, 31.77], [-5.41, -0.09, 31.72], [-7.07, 1.75, 30.86], [-6.25, 4.14, 30.85], [-9.95, -3.87, 48.3], [-12.34, -2.79, 48.55], [-12.5, -0.98, 47.42], [-11.22, -3.49, 47.63], [-11.14, -2.34, 46.49], [-11.79, -4.75, 46.99], [-1.85, 1.78, 46.58], [-14.37, -1.61, 46.45], [-13.4, -5.49, 45.75], [-1.58, 2.96, 45.67], [-13.61, -3.42, 44.86], [-2.75, 3.48, 44.85], [-11.59, -5.12, 44.31], [-1.21, -0.17, 43.59], [-11.98, -0.02, 43.43], [-13.48, 0.14, 43.1], [-12.4, -2.89, 42.86], [-3.21, 1.16, 42.76], [-14.03, -1.25, 42.75], [-3.34, 3.49, 42.65], [-1.79, 0.66, 42.42], [-0.96, 1.92, 42.13], [-11.06, -4.71, 41.96], [-1.8, -0.31, 41.23], [-11.99, -2.49, 40.69], [-4.54, 2.87, 40.54], [-9.93, -4.15, 39.79], [-11.55, -1.34, 39.78], [-3.69, 1.03, 39.04], [-12.71, -0.9, 38.88], [-1.64, -0.72, 38.35], [-11.1, -4.57, 37.61], [-2.02, 4.32, 37.44], [-3.53, 4.54, 37.15], [-2.45, 1.51, 36.91], [-13.16, -3.24, 36.82], [-4.09, 3.14, 36.8], [-13.29, -0.91, 36.71], [-11.74, -3.73, 36.49], [-10.91, -2.47, 36.17], [-1.05, -0.32, 35.98], [-11.78, -4.69, 35.28], [-1.94, 2.04, 34.7], [-14.31, -1.39, 34.58], [-13.2, -5.6, 33.88], [-1.68, 3.25, 33.8], [-13.81, -3.04, 32.82], [-2.89, 3.89, 33.16], [-10.79, -2.85, 33.08], [-11.82, 1.14, 33.44], [-10.27, -4.19, 32.56], [-12.26, -1.36, 32.68], [-14.07, 0.61, 32.45], [-9.7, -3.99, 31.12]], "relaxed_positions_A": [[-5.38, 0.27, 8.0], [-6.95, 1.56, 7.45], [-5.61, 2.85, 8.65], [-3.88, -0.92, 8.95], [-7.87, 0.96, 9.4], [-9.25, 2.68, 10.11], [-5.31, -1.38, 10.7], [-6.64, 0.38, 11.28], [-5.3, 2.14, 11.86], [-6.63, 3.9, 12.46], [-2.65, -0.2, 13.05], [-9.28, 1.56, 13.64], [-7.96, 3.33, 14.24], [-3.98, 5.1, 14.83], [-5.31, 1.0, 15.42], [-6.63, 2.77, 16.01], [-5.31, 4.53, 16.6], [-9.28, 0.43, 17.19], [-7.96, 2.2, 17.78], [-3.98, 3.96, 18.37], [-5.31, -0.13, 18.97], [-6.63, 1.63, 19.56], [-5.31, 3.4, 20.15], [-3.98, -0.7, 20.74], [-7.96, 1.07, 21.33], [-9.28, 2.83, 21.92], [-5.31, -1.27, 22.52], [-6.63, 0.5, 23.11], [-5.31, 2.27, 23.7], [-6.63, 4.03, 24.29], [-2.64, -0.08, 24.88], [-9.29, 1.71, 25.48], [-7.99, 3.5, 26.05], [-3.99, 5.21, 26.65], [-5.3, 1.15, 27.3], [-6.62, 2.95, 27.79], [-5.25, 4.65, 28.52], [-9.35, 0.59, 29.12], [-8.01, 2.35, 29.48], [-3.71, 4.14, 30.06], [-13.34, -5.6, 8.0], [-1.65, 1.56, 7.45], [-13.57, -3.01, 8.65], [-14.5, -0.92, 8.95], [-2.57, 0.96, 9.4], [-3.94, 2.68, 10.11], [-2.66, 4.49, 10.7], [-1.33, 0.38, 11.28], [-13.26, -3.73, 11.86], [-14.59, -1.97, 12.46], [-13.26, -0.2, 13.05], [-3.98, 1.56, 13.64], [-2.65, 3.33, 14.24], [-11.94, -0.77, 14.83], [-13.26, -4.87, 15.42], [-1.33, 2.77, 16.01], [-13.26, -1.33, 16.6], [-3.98, 0.43, 17.19], [-2.65, 2.2, 17.78], [-11.94, -1.9, 18.37], [-2.65, 5.73, 18.97], [-1.33, 1.63, 19.56], [-13.26, -2.47, 20.15], [-14.59, -0.7, 20.74], [-2.65, 1.07, 21.33], [-3.98, 2.83, 21.92], [-2.65, 4.6, 22.52], [-1.33, 0.5, 23.11], [-13.26, -3.6, 23.7], [-14.59, -1.83, 24.29], [-13.24, -0.08, 24.88], [-3.98, 1.68, 25.48], [-2.63, 3.45, 26.1], [-11.92, -0.62, 26.68], [-13.13, -4.89, 27.2], [-14.38, -3.03, 27.7], [-13.32, -1.11, 28.43], [-3.97, 0.55, 29.09], [-2.91, 2.5, 28.94], [-11.83, -1.71, 30.12], [-10.68, 0.27, 8.0], [-12.26, 1.56, 7.45], [-8.26, -3.01, 8.65], [-9.19, -0.92, 8.95], [-13.18, 0.96, 9.4], [-11.9, -3.18, 10.11], [-10.62, -1.38, 10.7], [-11.95, 0.38, 11.28], [-10.61, 2.14, 11.86], [-9.28, -1.97, 12.46], [-7.96, -0.2, 13.05], [-11.94, -4.3, 13.64], [-10.61, -2.53, 14.24], [-6.63, -0.77, 14.83], [-10.61, 1.0, 15.42], [-9.28, -3.1, 16.01], [-7.96, -1.33, 16.6], [-14.59, 0.43, 17.19], [-10.61, -3.67, 17.78], [-6.63, -1.9, 18.37], [-10.61, -0.13, 18.97], [-11.94, 1.63, 19.56], [-7.96, -2.47, 20.15], [-9.28, -0.7, 20.74], [-13.26, 1.07, 21.33], [-11.94, -3.03, 21.92], [-10.61, -1.27, 22.52], [-11.94, 0.5, 23.11], [-10.61, 2.27, 23.7], [-9.29, -1.83, 24.29], [-7.96, -0.06, 24.88], [-11.89, -4.16, 25.45], [-10.6, -2.39, 26.08], [-6.65, -0.61, 26.67], [-10.58, 1.13, 27.28], [-9.27, -2.95, 27.86], [-8.03, -1.09, 28.43], [-14.65, 0.55, 29.11], [-10.61, -3.6, 29.57], [-6.78, -1.84, 30.21], [-3.39, -0.98, 48.33], [-5.78, 0.1, 48.58], [-5.94, 1.91, 47.44], [-4.66, -0.6, 47.66], [-4.58, 0.54, 46.52], [-5.23, -1.86, 47.01], [-8.56, -1.2, 46.6], [-7.8, 1.28, 46.48], [-6.84, -2.6, 45.77], [-8.29, -0.02, 45.69], [-7.05, -0.53, 44.88], [-9.45, 0.5, 44.87], [-5.03, -2.24, 44.33], [-7.92, -3.15, 43.62], [-5.42, 2.86, 43.46], [-6.92, 3.02, 43.13], [-5.84, -0.01, 42.89], [-9.91, -1.82, 42.79], [-7.47, 1.63, 42.78], [-10.04, 0.51, 42.68], [-8.5, -2.32, 42.45], [-7.66, -1.05, 42.15], [-4.5, -1.83, 41.99], [-8.51, -3.29, 41.25], [-5.43, 0.39, 40.72], [-11.24, -0.1, 40.57], [-3.37, -1.27, 39.82], [-4.99, 1.54, 39.81], [-10.39, -1.95, 39.06], [-6.15, 1.99, 38.9], [-8.34, -3.7, 38.37], [-4.54, -1.69, 37.64], [-8.73, 1.34, 37.47], [-10.23, 1.56, 37.18], [-9.15, -1.47, 36.94], [-6.6, -0.35, 36.84], [-10.79, 0.17, 36.83], [-6.73, 1.97, 36.73], [-5.2, -0.9, 36.47], [-4.31, 0.34, 36.14], [-7.82, -3.3, 36.04], [-5.3, -1.93, 35.33], [-8.93, -1.11, 34.75], [-8.05, 1.27, 34.76], [-9.56, 2.7, 33.89], [-8.33, 0.0, 33.87], [-7.02, -0.6, 33.3], [-9.27, 0.53, 32.8], [-7.87, 3.38, 32.67], [-5.55, 2.22, 32.9], [-6.5, 2.98, 32.02], [-5.37, -0.16, 31.82], [-6.83, 1.94, 30.86], [-6.13, 4.36, 31.45], [-10.02, -3.92, 48.33], [-12.41, -2.84, 48.58], [-12.57, -1.02, 47.44], [-11.3, -3.53, 47.66], [-11.21, -2.39, 46.52], [-11.86, -4.8, 47.01], [-1.93, 1.73, 46.6], [-14.44, -1.65, 46.48], [-13.47, -5.54, 45.77], [-1.65, 2.91, 45.69], [-13.68, -3.46, 44.88], [-2.82, 3.44, 44.87], [-11.66, -5.17, 44.33], [-1.28, -0.21, 43.62], [-12.06, -0.07, 43.46], [-13.55, 0.09, 43.13], [-12.47, -2.94, 42.89], [-3.28, 1.12, 42.79], [-14.11, -1.3, 42.78], [-3.41, 3.44, 42.68], [-1.86, 0.61, 42.45], [-1.03, 1.88, 42.15], [-11.13, -4.76, 41.99], [-1.87, -0.36, 41.25], [-12.06, -2.54, 40.72], [-4.61, 2.83, 40.57], [-10.0, -4.2, 39.82], [-11.62, -1.39, 39.81], [-3.76, 0.98, 39.06], [-12.79, -0.95, 38.9], [-1.71, -0.77, 38.37], [-11.18, -4.62, 37.64], [-2.09, 4.27, 37.47], [-3.6, 4.49, 37.18], [-2.52, 1.46, 36.94], [-13.23, -3.28, 36.84], [-4.16, 3.1, 36.83], [-13.36, -0.96, 36.73], [-11.81, -3.78, 36.51], [-10.98, -2.51, 36.2], [-1.13, -0.36, 36.02], [-11.85, -4.74, 35.3], [-2.06, 1.98, 34.73], [-14.43, -1.44, 34.64], [-13.25, -5.69, 33.86], [-1.72, 3.17, 33.83], [-13.77, -3.14, 32.95], [-2.86, 3.8, 33.06], [-10.78, -2.91, 33.12], [-11.86, 1.03, 33.45], [-10.3, -4.27, 32.57], [-12.24, -1.43, 32.71], [-14.12, 0.56, 32.48], [-9.74, -4.07, 31.14]], "largest_force_eV_per_A": 0.059}, "notes_on_the_results": {"warnings": ["BiPO₄'s bare levels, and so the dipole, are those of its partly filled plane, and may be far from a real surface's. So may the line-up, where the crystals hardly bond.", "The joined cell has rearranged, moving an atom of O in BiPO₄ by 2.5 Å, and another search could end elsewhere.", "Alone, the slab of BiPO₄ has rearranged, moving an atom of O by 2.9 Å. Its bare levels are that slab's, and the work is measured against it.", "The comparison with measurements had no search of the whole zone, and took every spin–orbit shift from r²SCAN, so it doesn't test how the edges of BiPO₄ are found here."], "why_null": "Values of valence_offset_eV, conduction_offset_eV, work_of_separation_J_per_m2, interface_dipole_eV and alignment that aren't known to be sound are left out."}, "run_times": ["structure search with the learned potential PET-MAD and D3 (228 atoms): 927 s on 16 vCPUs (AMD EPYC).", "r²SCAN+rVV10 potentials and edges of a bulk crystal in our DFT code, 2 runs (8 to 18 atoms): 7 s each on 16 vCPUs (AMD EPYC).", "HSE06 band edges of a bulk crystal in our DFT code, 2 runs (8 to 18 atoms): 11 to 23 s each on 16 vCPUs (AMD EPYC).", "r²SCAN+rVV10 relaxation of a slab in our DFT code, 4 runs (108 to 228 atoms): 162 to 3,782 s each on 16 vCPUs (AMD EPYC, Intel Xeon).", "r²SCAN+rVV10 single point of a slab in our DFT code, 3 runs (108 to 228 atoms): 61 to 372 s each on 16 vCPUs (AMD EPYC).", "HSE06 band edges of CuGaS₂, at listed points and over the zone, in our DFT code (8 atoms): 17 s on 16 vCPUs (Intel Xeon).", "HSE06 band edges of BiPO₄, at listed points and over the zone, in our DFT code (18 atoms): 28 s on 16 vCPUs (AMD EPYC).", "HSE06 band edges of BiPO₄ over the zone, without and with spin–orbit coupling, each started from r²SCAN, in our DFT code (18 atoms): 442 s on 16 vCPUs (Intel Xeon)."]}